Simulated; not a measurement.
{"series": "Selective deposition: Ru(tmm)(CO)₃ [tricarbonyl(trimethylenemethane)ruthenium] on a layer of benzaldehyde on each surface", "what_changes": "the surface", "about": "These values are gathered from the members' own records, and the series may have further members that aren't given here. A pair of members is compared in the methods that have both. The methods disagree on it if two put it in opposite orders, each by more than any stated margin, and it's otherwise too close to tell if one is within that margin. Signs are counted likewise. A percentage is null where the mean size is within the margin. Agreement between methods doesn't show that they're right.", "quantities": [{"quantity": "the whole precursor's adsorption energy on the full layer, in eV", "methods_and_checks": ["Plane-wave PAW DFT on slabs in the DFT code. Learned potentials proposed the structures, r²SCAN+rVV10 converged them, and any other method is a single point on those. Energies have no zero-point terms. Each member has the fastest of its searched reactions, by transition-state theory at 250 °C and 10 Pa, so the sort can change along the series. A product can fall back until its by-product leaves, or until a further step uses it up, which is assumed to take a second. An H atom that splits off an arriving molecule on a metal is assumed not to return. The layer is one packing in a small periodic cell, on an ideal slab, and a missing molecule repeats in every cell. A real layer has a range of gaps, and boundaries and dirt, and can spread aside to make room. A co-reactant can also change it, as by hydrolysing a silane's remaining ligands. So these numbers don't say whether a real film grows. No barrier in a layer has been checked against a measurement. Forty cases on layers were searched again, from another seed and with twice the effort. In r²SCAN+rVV10, 76 bound states moved by 0.06 eV on average (5% of the binding), and three were lower by 0.2 to 0.9 eV. 126 reactions' tops moved by 0.15 eV (13% of their mean distance from the gas's level): 12 were lower by 0.2 to 1.3 eV, and 14 higher by 0.2 to 1.0. So the fastest rate at 250 °C moved over a hundredfold on 17 of 75 faces. Both searches share their potentials and their rules for sites, and can miss the same path. These are calculated steps on ideal slabs, and no forecast of whether or where a film grows, even where the methods agree. A rule that we built on such steps called 22 of 50 published cases of selective deposition rightly (44%), where always saying “no selectivity” gets 25."], "members": [{"member": "bare Ru(0001)", "r²SCAN+rVV10": -0.76, "rev-vdW-DF2": -0.61, "optB88-vdW": -0.86}]}, {"quantity": "the energy of the fastest reaction's top on the full layer, from the reactants, in eV", "methods_and_checks": ["Plane-wave PAW DFT on slabs in the DFT code. Learned potentials proposed the structures, r²SCAN+rVV10 converged them, and any other method is a single point on those. Energies have no zero-point terms. Each member has the fastest of its searched reactions, by transition-state theory at 250 °C and 10 Pa, so the sort can change along the series. A product can fall back until its by-product leaves, or until a further step uses it up, which is assumed to take a second. An H atom that splits off an arriving molecule on a metal is assumed not to return. The layer is one packing in a small periodic cell, on an ideal slab, and a missing molecule repeats in every cell. A real layer has a range of gaps, and boundaries and dirt, and can spread aside to make room. A co-reactant can also change it, as by hydrolysing a silane's remaining ligands. So these numbers don't say whether a real film grows. No barrier in a layer has been checked against a measurement. Forty cases on layers were searched again, from another seed and with twice the effort. In r²SCAN+rVV10, 76 bound states moved by 0.06 eV on average (5% of the binding), and three were lower by 0.2 to 0.9 eV. 126 reactions' tops moved by 0.15 eV (13% of their mean distance from the gas's level): 12 were lower by 0.2 to 1.3 eV, and 14 higher by 0.2 to 1.0. So the fastest rate at 250 °C moved over a hundredfold on 17 of 75 faces. Both searches share their potentials and their rules for sites, and can miss the same path. These are calculated steps on ideal slabs, and no forecast of whether or where a film grows, even where the methods agree. A rule that we built on such steps called 22 of 50 published cases of selective deposition rightly (44%), where always saying “no selectivity” gets 25."], "members": [{"member": "bare Ru(0001)", "note": "[C₇H₅O]* + Ru(tmm)(CO)₃ → [C₇H₅O]Ru(tmm)(CO)₂* + CO, where the inhibitor's group is in square brackets.", "r²SCAN+rVV10": 1.02, "rev-vdW-DF2": 1.16, "optB88-vdW": 0.84}]}, {"quantity": "the whole precursor's adsorption energy on the layer with one molecule missing, in eV", "methods_and_checks": ["Plane-wave PAW DFT on slabs in the DFT code. Learned potentials proposed the structures, r²SCAN+rVV10 converged them, and any other method is a single point on those. Energies have no zero-point terms. Each member has the fastest of its searched reactions, by transition-state theory at 250 °C and 10 Pa, so the sort can change along the series. A product can fall back until its by-product leaves, or until a further step uses it up, which is assumed to take a second. An H atom that splits off an arriving molecule on a metal is assumed not to return. The layer is one packing in a small periodic cell, on an ideal slab, and a missing molecule repeats in every cell. A real layer has a range of gaps, and boundaries and dirt, and can spread aside to make room. A co-reactant can also change it, as by hydrolysing a silane's remaining ligands. So these numbers don't say whether a real film grows. No barrier in a layer has been checked against a measurement. Forty cases on layers were searched again, from another seed and with twice the effort. In r²SCAN+rVV10, 76 bound states moved by 0.06 eV on average (5% of the binding), and three were lower by 0.2 to 0.9 eV. 126 reactions' tops moved by 0.15 eV (13% of their mean distance from the gas's level): 12 were lower by 0.2 to 1.3 eV, and 14 higher by 0.2 to 1.0. So the fastest rate at 250 °C moved over a hundredfold on 17 of 75 faces. Both searches share their potentials and their rules for sites, and can miss the same path. These are calculated steps on ideal slabs, and no forecast of whether or where a film grows, even where the methods agree. A rule that we built on such steps called 22 of 50 published cases of selective deposition rightly (44%), where always saying “no selectivity” gets 25."], "members": [{"member": "bare Ru(0001)", "note": "It binds more strongly beyond a barrier to its entry.", "r²SCAN+rVV10": -0.81, "rev-vdW-DF2": -0.65, "optB88-vdW": -0.87}]}, {"quantity": "the energy of the fastest reaction's top on the layer with one molecule missing, from the reactants, in eV", "methods_and_checks": ["Plane-wave PAW DFT on slabs in the DFT code. Learned potentials proposed the structures, r²SCAN+rVV10 converged them, and any other method is a single point on those. Energies have no zero-point terms. Each member has the fastest of its searched reactions, by transition-state theory at 250 °C and 10 Pa, so the sort can change along the series. A product can fall back until its by-product leaves, or until a further step uses it up, which is assumed to take a second. An H atom that splits off an arriving molecule on a metal is assumed not to return. The layer is one packing in a small periodic cell, on an ideal slab, and a missing molecule repeats in every cell. A real layer has a range of gaps, and boundaries and dirt, and can spread aside to make room. A co-reactant can also change it, as by hydrolysing a silane's remaining ligands. So these numbers don't say whether a real film grows. No barrier in a layer has been checked against a measurement. Forty cases on layers were searched again, from another seed and with twice the effort. In r²SCAN+rVV10, 76 bound states moved by 0.06 eV on average (5% of the binding), and three were lower by 0.2 to 0.9 eV. 126 reactions' tops moved by 0.15 eV (13% of their mean distance from the gas's level): 12 were lower by 0.2 to 1.3 eV, and 14 higher by 0.2 to 1.0. So the fastest rate at 250 °C moved over a hundredfold on 17 of 75 faces. Both searches share their potentials and their rules for sites, and can miss the same path. These are calculated steps on ideal slabs, and no forecast of whether or where a film grows, even where the methods agree. A rule that we built on such steps called 22 of 50 published cases of selective deposition rightly (44%), where always saying “no selectivity” gets 25."], "members": [{"member": "bare Ru(0001)", "note": "Ru(tmm)(CO)₃ → C₇H₅O₃Ru* + H*, by C–H scission.", "r²SCAN+rVV10": -0.33, "rev-vdW-DF2": -0.04, "optB88-vdW": -0.03}]}]}